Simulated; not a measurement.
{"formula": "Pd6Au5In", "space_group": "Cmmm", "property": "orbital make-up of the electronic states", "method": {"name": "r²SCAN, with Löwdin's projections of the states", "program": "our DFT code", "known_error": "In our tests on 61 crystals, our DFT code and VASP agreed within 0.05 eV on a centre and 1 point on a share nine times in ten, but another choice of orbitals often changes a share by 10 to 60% of itself, and typically moves a centre by 0.1 eV, or by 0.3 for an early metal's d and 0.7 for a metal's p."}, "notes": ["Our DFT code projects the states on free atoms' orbitals, made orthogonal by Löwdin's method, and our own script averages over energy, so counts and shares are approximate.", "A shell's centre is the mean energy of the middle 80% of its filled states, over all its element's atoms, and its marks are the means around their 10% and 90% points. Its count includes its share of the bonds, so a formally empty shell has one too.", "Energies are from the Fermi level, and states are counted down to −12 eV, or −17 for In 5s and In 5p. A shell may have gaps between its marks, so its centre is a mean and needn't be a level. Weight in a distant band can pull a mark far out, and the centre too.", "Densities of states are of both spins, and are converged to about 5%, except beside narrow peaks and in dips. Those at the Fermi level are averaged over about 0.1 eV, so beside a steep edge they take in its tail.", "The rest of the states lies in shells that aren't named, such as most elements' outer s, or in no orbital, as between the atoms. Most metals' empty p shells aren't projected on, so their neighbours' counts and shares take in part of that weight.", "These states are calculated without spin–orbit coupling, which would split Au 5d and In 5p."], "values": {"filled_shells": {"Pd 4d": {"electrons_per_atom": 9.4, "centre_eV": -2.2, "lower_mark_eV": -4.8, "upper_mark_eV": -0.7}, "Au 5d": {"electrons_per_atom": 9.7, "centre_eV": -3.91, "lower_mark_eV": -5.4, "upper_mark_eV": -1.4}, "In 5s": {"electrons_per_atom": 1.1, "centre_eV": -6.22, "lower_mark_eV": -8.1, "upper_mark_eV": -1.5}, "In 5p": {"electrons_per_atom": 2.0, "centre_eV": -3.9, "lower_mark_eV": -6.3, "upper_mark_eV": -1.1}}, "states_at_the_fermi_level_per_eV_per_atom": 0.28, "mean_states_per_eV_per_atom_in_ranges_from_the_fermi_level": {"−1.5 to 0 eV": 1.48, "−0.3 to 0 eV": 0.4, "0 to 0.3 eV": 0.25, "0 to 1.5 eV": 0.26}, "shares_at_the_fermi_level_percent": {"Pd 4d": 43, "Au 5d": 18, "In 5p": 7, "In 5s": 3, "the rest": 30}, "states_at_the_fermi_level_per_eV_per_atom_of_its_element": {"Pd 4d": 0.24, "Au 5d": 0.12, "In 5s": 0.1, "In 5p": 0.23}}, "structure": {"cell": {"a": 4.244, "b": 12.695, "c": 7.288}, "sites": [["Pd", "4k", 0, 0, 0.2556], ["Pd", "8n", 0, 0.3348, 0.2502], ["Au", "2b", 0.5, 0, 0], ["Au", "4i", 0, 0.1659, 0], ["Au", "4j", 0, 0.1697, 0.5], ["In", "2c", 0.5, 0, 0.5]], "relaxed_in": "r²SCAN", "starting_structure": "a guess, made by putting other elements into a known structure and scaling its cell"}, "ground_state": {"method": "r²SCAN", "program": "our DFT code", "energy_above_hull_meV_per_atom": 1, "magnetic_order": "none"}, "notes_on_the_results": {"notes": ["Within 1.5 eV of the Fermi level the density of states, per eV and atom and averaged over about 0.1 eV, is highest (2.58) at the lower end of that range. Within 1.5 eV of the Fermi level it is lowest (0.22) at +0.70 eV."]}, "run_times": {"this_property": ["Our DFT code, r²SCAN single point with density of states (12 atoms, 405 k-points, 2,304-point k-mesh for the density of states): 66 s on 16 vCPUs (Intel Xeon)."]}}